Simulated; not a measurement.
{"material": "R-3m MgAl₂Se₄(0001) on I-42d MgGeP₂(110)", "family": "junctions of semiconductors and insulators", "design": {"substrate": "MgGeP2", "film": "MgAl2Se4", "fit": 1}, "method": "One abrupt interface between two stoichiometric slabs in vacuum, at 0 K, with the film strained to the substrate. Indices are on the axes of each space group's standard setting. Each crystal was relaxed beforehand in r²SCAN+rVV10 in VASP. The learned potential PET-MAD ranked its faces and endings, and with D3 chose the arrangement, and but for magnetic metals and some other magnets set the film's thinning and inner displacements and each slab's far face, which DFT holds as they are. r²SCAN+rVV10 in our DFT code (PAW, 480 eV, dipole correction) relaxed up to 6 Å on each side of the interface, and the same atoms of each slab alone, for up to three pairs of endings. The values are those of the pair with the highest work of separation less the cost of its two cuts, which is the potential's less what the bare slabs gain in DFT. Band edges are those of the unstrained bulk crystals in HSE06, plus any spin–orbit shift from r²SCAN in VASP, lined up by the atoms' potentials in each slab's middle, and followed to the interface along any field there.", "check_against_measurements": {"summary": "The valence offsets were compared with published measurements on 103 pairs, whatever face was measured, and the conduction offsets on 40, many of them derived from measured gaps. They were 0.91 and 0.93 eV off (root mean square). Half of the valence offsets were within 0.38 eV, but 19 missed by over 1 eV, and the worst by 3.9 eV. Sorted afterwards, those with a face that is said to be made neutral by a partly filled plane, or with a warning of a field, did no better than predicting no change, and those with a gap of over 6 eV were about 1.2 eV off. The work and the dipole are unchecked. About a fifth of the library was added after this comparison: most of its magnets, ordered alloys and semimetals, every crystal of over 24 atoms, and those with Pr, Nd or a noble gas.", "properties": {"valence offset": {"bar": "missed, with a mean error in a change of 0.92 eV, against a bar of 0.35 and 1.76 for predicting no change", "least_change_taken_as_resolved": "0.95 eV"}, "conduction offset": {"bar": "missed, with a mean error in a change of 0.70 eV, against a bar of 0.35 and 1.42 for predicting no change", "least_change_taken_as_resolved": "0.95 eV"}}}, "known_limit": "Our DFT code often warns that a k-mesh, which is shifted off Γ, lacks the crystal's symmetry. For 107 bulk crystals with that warning, the HSE06 gaps were within 0.1 eV of VASP's. Its effect on the slabs is untested.", "warnings": ["Nothing tests how far the two crystals would react in time, or whether this interface could be grown. Other faces, endings or oxygen contents can give very different values."], "substrate": {"formula": "MgGeP2", "space_group": "I-42d", "lattice_lengths_A": [5.746, 5.746, 10.588], "face": "(110)", "cells_in_the_ending": 1, "outer_planes_before_relaxing": "MgGeP₂, MgGeP₂ at 2.2 Å", "on_the_relaxed_bare_face": "each element's outermost atom lies at a depth of 0.0 Å for P, 0.7 Å for Mg and 0.8 Å for Ge", "hse06_gap_eV": 2.09, "r2scan_rvv10_gap_without_spin_orbit_coupling_eV": 1.67, "spin_orbit_coupling_included": true, "bare_ionisation_energy_eV": 5.79, "bare_electron_affinity_eV": 3.71}, "film": {"formula": "MgAl2Se4", "space_group": "R-3m", "lattice_lengths_A": [3.874, 3.874, 38.571], "face": "(0001)", "cells_in_the_ending": 1, "outer_planes_before_relaxing": "Se, Al at 1.1 Å", "on_the_relaxed_bare_face": "each element's outermost atom lies at a depth of 0.0 Å for Se, 1.1 Å for Al and 4.8 Å for Mg", "note": "The lattice lengths are the unstrained crystal's, and the bare levels the strained film's.", "hse06_gap_eV": 1.96, "r2scan_rvv10_gap_without_spin_orbit_coupling_eV": 1.75, "spin_orbit_coupling_included": true, "bare_ionisation_energy_eV": 5.27, "bare_electron_affinity_eV": 3.32}, "fit": "7 cells of MgAl₂Se₄(0001) on 2 of MgGeP₂(110), with [10-10] along [1-11], in 86.0 Å² and 170 atoms; the film is strained by −0.5% and −5.0% in the plane and +1.8% along its normal", "values": {"valence_offset_eV": 0.33, "conduction_offset_eV": 0.2, "work_of_separation_J_per_m2": 0.19, "shortest_distance_across_A": 3.57, "interface_dipole_eV": -0.19, "alignment": "staggered (type II), with the lower conduction edge in MgGeP₂ and the higher valence edge in MgAl₂Se₄"}, "standard_errors": {}, "definitions": {"valence_offset_eV": "The film's valence edge less the substrate's.", "conduction_offset_eV": "The film's conduction edge less the substrate's.", "work_of_separation_J_per_m2": "The energy to part the interface into two relaxed slabs, with the film still strained.", "shortest_distance_across_A": "The shortest distance between an atom of the substrate and one of the film.", "interface_dipole_eV": "How far joining raises the film's levels against the substrate's, from where a common vacuum level puts them."}, "search": ["the learned potential PET-MAD, with D3's dispersion, relaxed 32 placings, and has a work of separation of 0.20 J/m² for this one", "MgGeP₂ ends, before relaxing and in one cell of its face, in MgGeP₂, MgGeP₂ at 2.2 Å", "MgAl₂Se₄ ends, before relaxing and in one cell of its face, in Se, Al at 1.1 Å"], "other_endings": [], "bonding": "shortest distance across 3.57 Å (Se–P, the film's atom first); contacts within 1.17 times their covalent radii and 0.7 Å of both atoms' shortest: none", "structure": {"cell_A": [[6.673, 0.0, 0.0], [3.221, 12.892, 0.0], [0.0, 0.0, 56.0]], "symbols": "P Mg Ge P P Mg Ge P P Mg Ge P P Mg Ge P P Mg Ge P P Mg Ge P P Mg Ge P P Mg Ge P P Mg Ge P P Mg Ge P P Mg Ge P P Mg Ge P P Mg Ge P P Mg Ge P P Mg Ge P P Mg Ge P P Mg Ge P P Mg Ge P Se Al Se Mg Se Al Se Se Al Se Mg Se Al Se Se Al Se Mg Se Al Se Se Al Se Mg Se Al Se Se Al Se Mg Se Al Se Se Al Se Mg Se Al Se Se Al Se Mg Se Al Se Se Al Se Mg Se Al Se Se Al Se Mg Se Al Se Se Al Se Mg Se Al Se Se Al Se Mg Se Al Se Se Al Se Mg Se Al Se Se Al Se Mg Se Al Se Se Al Se Mg Se Al Se", "substrate_atoms": 72, "positions_from_the_learned_potential_A": [[4.84, 3.84, 6.55], [5.19, 6.23, 7.23], [2.94, 3.09, 7.35], [2.57, 0.84, 6.92], [1.49, 4.1, 8.8], [5.8, 3.23, 8.86], [1.64, 6.43, 8.94], [5.57, 0.72, 9.12], [2.24, 0.7, 10.86], [2.47, 3.22, 11.01], [4.97, 6.44, 11.02], [4.86, 4.12, 11.09], [5.7, 0.9, 12.91], [1.61, 6.45, 13.03], [5.81, 3.22, 13.03], [1.35, 3.93, 13.16], [4.69, 3.93, 14.94], [4.95, 6.45, 15.06], [2.47, 3.22, 15.06], [2.36, 0.9, 15.19], [1.5, 4.13, 16.97], [5.81, 3.22, 17.1], [1.61, 6.45, 17.1], [5.55, 0.71, 17.22], [2.22, 0.7, 19.03], [2.48, 3.23, 19.12], [4.95, 6.43, 19.12], [4.85, 4.11, 19.26], [5.69, 0.89, 21.01], [8.25, 6.47, 21.26], [5.84, 3.21, 21.18], [1.38, 3.96, 21.32], [4.82, 3.74, 23.21], [3.47, 12.72, 22.93], [2.74, 2.82, 22.76], [2.48, 0.78, 23.54], [3.11, 10.29, 6.55], [3.46, 12.67, 7.23], [7.89, 9.53, 7.35], [7.52, 7.29, 6.92], [6.44, 10.55, 8.8], [4.07, 9.67, 8.86], [6.59, 12.88, 8.94], [3.84, 7.17, 9.12], [7.19, 7.14, 10.86], [7.41, 9.67, 11.01], [3.24, 12.89, 11.02], [3.13, 10.56, 11.09], [3.97, 7.35, 12.91], [6.56, 12.89, 13.03], [4.08, 9.67, 13.03], [6.3, 10.38, 13.16], [2.96, 10.38, 14.94], [3.22, 12.89, 15.06], [7.42, 9.67, 15.06], [7.31, 7.35, 15.19], [6.45, 10.57, 16.97], [4.08, 9.67, 17.1], [6.56, 12.89, 17.1], [3.82, 7.15, 17.22], [7.17, 7.14, 19.03], [7.41, 9.68, 19.12], [3.23, 12.87, 19.11], [3.11, 10.55, 19.26], [3.95, 7.33, 21.02], [3.32, 0.03, 21.24], [4.09, 9.65, 21.19], [6.29, 10.41, 21.32], [3.04, 10.19, 23.21], [5.15, 6.3, 22.98], [7.65, 9.27, 22.74], [7.4, 7.24, 23.54], [6.83, 3.82, 49.45], [5.68, 5.66, 48.35], [5.56, 5.61, 46.07], [6.73, 3.77, 44.6], [4.54, 3.78, 43.13], [7.81, 5.61, 40.85], [6.69, 3.77, 39.75], [4.54, 3.78, 36.36], [6.74, 3.77, 35.26], [6.69, 3.76, 32.98], [7.82, 5.61, 31.51], [5.63, 5.62, 30.04], [5.51, 5.56, 27.76], [7.71, 5.54, 26.67], [3.51, 1.98, 49.45], [2.36, 3.82, 48.35], [2.24, 3.77, 46.07], [3.41, 1.93, 44.6], [1.22, 1.94, 43.13], [4.49, 3.77, 40.85], [3.37, 1.92, 39.75], [1.22, 1.94, 36.36], [3.42, 1.93, 35.26], [3.37, 1.92, 32.98], [4.5, 3.77, 31.51], [2.31, 3.78, 30.07], [2.17, 3.73, 27.8], [4.36, 3.71, 26.71], [6.77, 11.19, 49.45], [2.39, 0.13, 48.35], [2.28, 0.08, 46.07], [6.66, 11.14, 44.6], [4.48, 11.15, 43.13], [4.52, 0.09, 40.85], [6.62, 11.13, 39.75], [4.47, 11.15, 36.36], [6.67, 11.14, 35.26], [6.62, 11.13, 32.98], [4.54, 0.09, 31.51], [2.35, 0.09, 30.03], [2.24, 0.05, 27.75], [4.45, 0.04, 26.66], [0.19, 0.14, 49.45], [5.71, 1.98, 48.35], [5.6, 1.92, 46.07], [0.09, 0.09, 44.6], [4.58, 0.1, 43.13], [1.17, 1.93, 40.85], [0.05, 0.08, 39.75], [4.57, 0.09, 36.36], [0.1, 0.09, 35.26], [0.05, 0.08, 32.98], [1.18, 1.93, 31.51], [5.66, 1.94, 30.06], [5.54, 1.88, 27.78], [1.05, 1.89, 26.7], [6.8, 7.51, 49.45], [5.65, 9.34, 48.35], [5.53, 9.29, 46.07], [6.7, 7.46, 44.6], [4.51, 7.46, 43.13], [7.78, 9.3, 40.85], [6.65, 7.45, 39.75], [4.51, 7.46, 36.36], [6.7, 7.46, 35.26], [6.66, 7.45, 32.98], [7.79, 9.3, 31.51], [5.6, 9.3, 30.03], [5.5, 9.26, 27.74], [7.7, 9.27, 26.66], [3.45, 9.35, 49.45], [8.97, 11.18, 48.35], [8.85, 11.13, 46.07], [3.34, 9.3, 44.6], [7.83, 9.31, 43.13], [4.42, 11.14, 40.85], [3.3, 9.29, 39.75], [7.83, 9.3, 36.36], [3.35, 9.3, 35.26], [3.3, 9.29, 32.98], [4.44, 11.14, 31.51], [8.93, 11.15, 30.05], [8.82, 11.11, 27.77], [4.34, 11.1, 26.66], [3.48, 5.66, 49.45], [2.33, 7.5, 48.35], [2.21, 7.45, 46.07], [3.38, 5.61, 44.6], [7.86, 5.62, 43.13], [4.46, 7.46, 40.85], [3.33, 5.61, 39.75], [7.86, 5.62, 36.36], [3.38, 5.62, 35.26], [3.34, 5.61, 32.98], [4.47, 7.46, 31.51], [2.28, 7.46, 30.02], [2.16, 7.41, 27.73], [4.37, 7.4, 26.63]], "relaxed_positions_A": [[4.84, 3.84, 6.55], [5.19, 6.23, 7.23], [2.94, 3.09, 7.35], [2.57, 0.84, 6.92], [1.49, 4.1, 8.8], [5.8, 3.23, 8.86], [1.64, 6.43, 8.94], [5.57, 0.72, 9.12], [2.24, 0.7, 10.86], [2.47, 3.22, 11.01], [4.97, 6.44, 11.02], [4.86, 4.12, 11.09], [5.7, 0.9, 12.91], [1.61, 6.45, 13.03], [5.81, 3.22, 13.03], [1.35, 3.93, 13.16], [4.69, 3.93, 14.94], [4.95, 6.45, 15.06], [2.47, 3.22, 15.06], [2.36, 0.9, 15.19], [1.5, 4.13, 16.97], [5.81, 3.22, 17.1], [1.61, 6.45, 17.1], [5.55, 0.71, 17.22], [2.22, 0.7, 19.02], [2.48, 3.23, 19.13], [4.95, 6.43, 19.11], [4.85, 4.11, 19.25], [5.7, 0.89, 21.0], [8.27, 6.49, 21.24], [5.84, 3.21, 21.17], [1.37, 3.97, 21.33], [4.82, 3.72, 23.18], [3.44, 12.72, 22.94], [2.73, 2.8, 22.76], [2.48, 0.78, 23.54], [3.11, 10.29, 6.55], [3.46, 12.67, 7.23], [7.89, 9.53, 7.35], [7.52, 7.29, 6.92], [6.44, 10.55, 8.8], [4.07, 9.67, 8.86], [6.59, 12.88, 8.94], [3.84, 7.17, 9.12], [7.19, 7.14, 10.86], [7.41, 9.67, 11.01], [3.24, 12.89, 11.02], [3.13, 10.56, 11.09], [3.97, 7.35, 12.91], [6.56, 12.89, 13.03], [4.08, 9.67, 13.03], [6.3, 10.38, 13.16], [2.96, 10.38, 14.94], [3.22, 12.89, 15.06], [7.42, 9.67, 15.06], [7.31, 7.35, 15.19], [6.45, 10.57, 16.97], [4.08, 9.67, 17.1], [6.56, 12.89, 17.1], [3.82, 7.15, 17.22], [7.17, 7.15, 19.03], [7.41, 9.68, 19.13], [3.23, 12.87, 19.11], [3.11, 10.55, 19.25], [3.97, 7.32, 21.02], [3.33, 0.06, 21.24], [4.08, 9.65, 21.19], [6.28, 10.42, 21.33], [3.04, 10.18, 23.2], [5.15, 6.29, 22.98], [7.64, 9.25, 22.75], [7.42, 7.23, 23.54], [6.83, 3.81, 49.48], [5.67, 5.65, 48.37], [5.56, 5.6, 46.1], [6.72, 3.76, 44.63], [4.53, 3.77, 43.16], [7.8, 5.6, 40.88], [6.68, 3.76, 39.78], [4.53, 3.77, 36.39], [6.73, 3.76, 35.29], [6.68, 3.76, 33.01], [7.82, 5.6, 31.53], [5.63, 5.62, 30.07], [5.51, 5.57, 27.79], [7.7, 5.55, 26.69], [3.51, 1.97, 49.48], [2.35, 3.81, 48.37], [2.24, 3.76, 46.1], [3.4, 1.92, 44.63], [1.21, 1.93, 43.16], [4.48, 3.76, 40.88], [3.36, 1.91, 39.78], [1.21, 1.93, 36.39], [3.41, 1.92, 35.29], [3.36, 1.91, 33.01], [4.5, 3.76, 31.53], [2.3, 3.77, 30.09], [2.18, 3.73, 27.82], [4.37, 3.72, 26.72], [6.76, 11.18, 49.48], [2.38, 0.12, 48.37], [2.27, 0.07, 46.1], [6.65, 11.13, 44.63], [4.47, 11.14, 43.16], [4.52, 0.08, 40.88], [6.61, 11.12, 39.78], [4.47, 11.14, 36.39], [6.66, 11.13, 35.29], [6.61, 11.12, 33.01], [4.53, 0.08, 31.53], [2.35, 0.09, 30.05], [2.24, 0.06, 27.77], [4.45, 0.04, 26.68], [0.19, 0.13, 49.48], [5.7, 1.97, 48.37], [5.59, 1.91, 46.1], [0.08, 0.08, 44.63], [4.57, 0.09, 43.16], [1.16, 1.92, 40.88], [0.04, 0.07, 39.78], [4.56, 0.09, 36.39], [0.09, 0.08, 35.29], [0.04, 0.07, 33.01], [1.18, 1.92, 31.53], [5.66, 1.93, 30.08], [5.55, 1.89, 27.81], [1.06, 1.9, 26.71], [6.79, 7.5, 49.48], [5.64, 9.33, 48.37], [5.52, 9.28, 46.1], [6.69, 7.45, 44.63], [4.5, 7.45, 43.16], [7.77, 9.29, 40.88], [6.65, 7.44, 39.78], [4.5, 7.45, 36.39], [6.69, 7.45, 35.29], [6.65, 7.44, 33.01], [7.78, 9.29, 31.53], [5.59, 9.29, 30.04], [5.5, 9.26, 27.76], [7.7, 9.28, 26.68], [3.44, 9.34, 49.48], [8.96, 11.18, 48.37], [8.84, 11.12, 46.1], [3.33, 9.29, 44.63], [7.82, 9.3, 43.16], [4.42, 11.13, 40.88], [3.29, 9.28, 39.78], [7.82, 9.29, 36.39], [3.34, 9.29, 35.29], [3.29, 9.28, 33.01], [4.43, 11.13, 31.53], [8.92, 11.14, 30.07], [8.82, 11.11, 27.8], [4.34, 11.11, 26.67], [3.47, 5.66, 49.48], [2.32, 7.49, 48.37], [2.2, 7.44, 46.1], [3.37, 5.6, 44.63], [7.85, 5.61, 43.16], [4.45, 7.45, 40.88], [3.33, 5.6, 39.78], [7.85, 5.61, 36.39], [3.37, 5.61, 35.29], [3.33, 5.6, 33.01], [4.46, 7.45, 31.53], [2.28, 7.45, 30.04], [2.16, 7.41, 27.75], [4.37, 7.4, 26.64]], "largest_force_eV_per_A": 0.025}, "run_times": ["structure search with the learned potential PET-MAD and D3 (170 atoms): 384 s on 16 vCPUs (AMD EPYC).", "r²SCAN+rVV10 potentials and edges of a bulk crystal in our DFT code, 2 runs (7 to 8 atoms): 5 to 10 s each on 16 vCPUs (AMD EPYC).", "HSE06 band edges of a bulk crystal in our DFT code, 2 runs (7 to 8 atoms): 10 s each on 16 vCPUs (AMD EPYC).", "r²SCAN+rVV10 relaxation of a slab in our DFT code, 3 runs (72 to 170 atoms): 103 to 630 s each on 16 vCPUs (Intel Xeon).", "r²SCAN+rVV10 single point of a slab in our DFT code, 3 runs (72 to 170 atoms): 51 to 389 s each on 16 vCPUs (Intel Xeon)."]}